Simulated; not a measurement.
{"formula": "La6Sn2AsSe3", "space_group": "C2/m", "property": "orbital make-up of the electronic states", "method": {"name": "r²SCAN+rVV10, with Löwdin's projections of the states", "program": "our DFT code", "known_error": "In our tests on 61 crystals, our DFT code and VASP agreed within 0.05 eV on a centre and 1 point on a share nine times in ten, but another choice of orbitals often changes a share by 10 to 60% of itself, and typically moves a centre by 0.1 eV, or by 0.3 for an early metal's d and 0.7 for a metal's p."}, "notes": ["Our DFT code projects the states on free atoms' orbitals, made orthogonal by Löwdin's method, and our own script averages over energy, so counts and shares are approximate.", "A shell's centre is the mean energy of the middle 80% of its filled states, over all its element's atoms, and its marks are the means around their 10% and 90% points. Its count includes its share of the bonds, so a formally empty shell has one too.", "Energies are from the Fermi level, and states are counted down to −12 eV, or −17 for La 5d, Sn 5s, Sn 5p, As 4s, As 4p and Se 4p. A shell may have gaps between its marks, so its centre is a mean and needn't be a level. Weight in a distant band can pull a mark far out, and the centre too.", "Densities of states are of both spins, and are converged to about 5%, except beside narrow peaks and in dips. Those at the Fermi level are averaged over about 0.1 eV, so beside a steep edge they take in its tail.", "The rest of the states lies in shells that aren't named, such as most elements' outer s, or in no orbital, as between the atoms. Most metals' empty p shells aren't projected on, so their neighbours' counts and shares take in part of that weight.", "The d shell of La is wide enough to take in part of the neighbours' states, so its weight in the filled states and at the Fermi level can be too high.", "The f shell of La is empty in the free atom, so its count is mixed in from other states, and its weight in the filled states and at the Fermi level depends much on the projection.", "These states are calculated without spin–orbit coupling, which would split Se 4p and Sn 5p."], "values": {"filled_shells": {"La 5d": {"electrons_per_atom": 2.0, "centre_eV": -2.52, "lower_mark_eV": null, "upper_mark_eV": -0.6}, "La 4f": {"electrons_per_atom": 0.2, "centre_eV": -1.87, "lower_mark_eV": -4.3, "upper_mark_eV": -0.4}, "Sn 5s": {"electrons_per_atom": 1.3, "centre_eV": -6.7, "lower_mark_eV": -7.0, "upper_mark_eV": -5.8}, "Sn 5p": {"electrons_per_atom": 3.0, "centre_eV": -1.17, "lower_mark_eV": -2.0, "upper_mark_eV": -0.6}, "As 4s": {"electrons_per_atom": 1.5, "centre_eV": -10.38, "lower_mark_eV": -10.4, "upper_mark_eV": -10.3}, "As 4p": {"electrons_per_atom": 3.8, "centre_eV": -2.4, "lower_mark_eV": -3.0, "upper_mark_eV": -2.0}, "Se 4p": {"electrons_per_atom": 4.5, "centre_eV": -3.97, "lower_mark_eV": -4.5, "upper_mark_eV": -3.3}}, "states_at_the_fermi_level_per_eV_per_atom": 0.26, "mean_states_per_eV_per_atom_in_ranges_from_the_fermi_level": {"−1.5 to 0 eV": 0.63, "−0.3 to 0 eV": 0.22, "0 to 0.3 eV": 0.35, "0 to 1.5 eV": 0.7}, "shares_at_the_fermi_level_percent": {"La 5d": 66, "Sn 5p": 13, "La 4f": 11, "Se 4p": 4, "As 4p": 2, "the rest": 4}, "states_at_the_fermi_level_per_eV_per_atom_of_its_element": {"La 5d": 0.34, "La 4f": 0.057, "Sn 5s": 0.001, "Sn 5p": 0.21, "As 4s": 0.001, "As 4p": 0.047, "Se 4p": 0.046}}, "structure": {"cell": {"a": 19.324, "b": 4.45, "c": 8.863, "beta": 102.75}, "sites": [["La", "4i", 0.164, 0, 0.0774], ["La", "4i", 0.1646, 0, 0.5864], ["La", "4i", 0.5005, 0, 0.7581], ["Sn", "4i", 0.3339, 0, 0.6688], ["As", "2a", 0, 0, 0], ["Se", "2c", 0, 0, 0.5], ["Se", "4i", 0.3339, 0, 0.166]], "relaxed_in": "r²SCAN+rVV10", "starting_structure": "a guess, made by putting other elements into a known structure and scaling its cell"}, "ground_state": {"method": "r²SCAN+rVV10", "program": "our DFT code", "energy_above_hull_meV_per_atom": 30, "magnetic_order": "none"}, "notes_on_the_results": {"notes": ["Part of La 5d lies far down, among the s bands, which pull its lower mark down to −7.3 eV, so that isn't given as a value.", "Within 1.5 eV of the Fermi level the density of states, per eV and atom and averaged over about 0.1 eV, is highest (1.53) at the upper end of that range. Within 1.5 eV of the Fermi level it is lowest (0.17) at −0.30 eV."]}, "run_times": {"this_property": ["Our DFT code, r²SCAN+rVV10 single point with density of states (12 atoms, 256 k-points, 1,800-point k-mesh for the density of states): 1.9 min on 16 vCPUs (AMD EPYC)."]}}